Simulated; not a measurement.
{"formula": "NaAcP2S6", "space_group": "P-1", "property": "band gap", "method": {"name": "HSE06, without phonons or spin–orbit coupling, but for the values that name the coupling", "program": "dft", "known_error": "In our tests on 150 semiconductors to which it gave 1 to 4 eV, HSE06 missed the measured gap by 0.3 eV on average, and was up to about 1 eV too narrow in ionic ones."}, "notes": ["The change that spin–orbit coupling makes to the gap is from HSE06 made self-consistent with it.", "Coordinates of k are in the reciprocal axes of the conventional cell."], "values": {"band_gap_eV": 3.9, "gap_type": "direct", "valence_top_at": "zone-boundary point k = (0.5, 0, 0.5)", "conduction_bottom_at": "zone-boundary point k = (0.5, 0, 0.5)", "least_direct_gap_eV": 3.9, "band_gap_with_spin_orbit_eV": 3.9, "least_direct_gap_with_spin_orbit_eV": 3.9}, "structure": {"cell": {"a": 7.18, "b": 7.402, "c": 9.582, "alpha": 87.76, "beta": 85.86, "gamma": 86.8}, "sites": [["Na", "2i", 0.0115, 0.0923, 0.2203], ["Ac", "2i", 0.4868, 0.6076, 0.2503], ["P", "2i", 0.1357, 0.5395, 0.536], ["P", "2i", 0.4399, 0.8935, 0.9393], ["S", "2i", 0.105, 0.536, 0.7477], ["S", "2i", 0.1868, 0.7842, 0.4471], ["S", "2i", 0.2124, 0.8087, 0.056], ["S", "2i", 0.321, 0.3364, 0.4685], ["S", "2i", 0.3497, 0.3047, 0.0624], ["S", "2i", 0.3846, 0.9997, 0.7496]], "relaxed_in": "r²SCAN", "starting_structure": "a guess, made by putting other elements into another crystal's structure, and relaxing or resizing it with learned potentials"}, "ground_state": {"method": "r²SCAN", "program": "dft", "energy_above_hull_meV_per_atom": 0, "band_gap_eV": 3.26, "band_gap_with_spin_orbit_eV": 3.26, "magnetic_order": "none"}, "run_times": {"this_property": ["HSE06 single point with band energies (20 atoms, 12 k-points, bands at 6 k-points): 16 s on 32 vCPUs (AMD EPYC).", "HSE06 single point with band energies (20 atoms, 8 k-points, bands at 1 k-point): 24 s on 16 vCPUs (Intel Xeon).", "HSE06+SOC single point with band energies (20 atoms, 8 k-points, bands at 1 k-point): 12 min on 32 vCPUs (Intel Xeon).", "Together these used 6.9 vCPU-hours."]}}